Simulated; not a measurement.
{"material": "P-3m1 PtTe₂(0001) on P-4m2 AlInAs₂(100) [zincblende (110)]", "family": "metals on semiconductors and insulators", "design": {"substrate": "AlInAs2", "film": "PtTe2", "fit": 1}, "method": "One abrupt interface between two stoichiometric slabs in vacuum, at 0 K, with the film strained to the substrate. Indices are on the axes of each space group's standard setting. Each crystal was relaxed beforehand in r²SCAN+rVV10 in VASP. The learned potential PET-MAD ranked its faces and endings, and with D3 chose the arrangement, and but for magnetic metals and some other magnets set the film's thinning and inner displacements and each slab's far face, which DFT holds as they are. r²SCAN+rVV10 in our DFT code (PAW, 480 eV, dipole correction) relaxed up to 6 Å on each side of the interface, and the same atoms of each slab alone, for up to three pairs of endings. The values are those of the pair with the highest work of separation less the cost of its two cuts, which is the potential's less what the bare slabs gain in DFT. Band edges are those of the unstrained bulk crystals in HSE06, plus any spin–orbit shift from r²SCAN in VASP, lined up by the atoms' potentials in each slab's middle, and followed to the interface along any field there.", "check_against_measurements": {"summary": "The barriers were compared with published measurements on 249 pairs, whatever face was measured and with a pair's two barriers related by its measured gap, and were 0.45 eV off for electrons and 0.53 for holes (root mean square), with the largest misses on wide gaps. Their differences between two substrates under one metal beat predicting none, though for electrons only narrowly without the gaps of over 5 eV, but those between two metals on one substrate didn't: they were 0.44 eV off against 0.38, though 70% of those measured at 0.2 eV or more had the right sign. The works were compared with those of 62 pairs, mostly from liquid drops on ceramics or glass and then raised by 28% (the median by which the solid metals' calculated surface energies exceed their liquids' measured surface tensions), and were 0.76 J/m² too high on average, most of all on nitrides, SiC and diamond, and their differences were worse than predicting none (1.04 against 0.54 J/m²). The dipole is unchecked. Where two metals' barriers were calculated to differ by 0.65 eV or more, the measured difference was typically a third of that, so a ranking of metals is the calculation's, and may not hold in real contacts. The 25 electron barriers that were calculated at 0.6 eV or less, with 1.5 eV or more for holes, were 0.5 eV too low on average. About a fifth of the library was added after this comparison: most of its magnets, ordered alloys and semimetals, every crystal of over 24 atoms, and those with Pr, Nd or a noble gas. Eleven electron barriers with those metals, seven of them Cr's, were then 0.77 eV off, or 0.43 without Cr on BN, which was 2.2 eV too low. Three more were stopped unfinished.", "properties": {"electron barrier": {"bar": "missed, with an error in a change of substrate of 0.63 eV, against a bar of 0.40 and 1.31 for predicting no change", "least_change_taken_as_resolved": "0.65 eV"}, "hole barrier": {"bar": "missed, with an error in a change of substrate of 0.80 eV, against a bar of 0.40 and 1.71 for predicting no change", "least_change_taken_as_resolved": "0.8 eV"}}, "failed": {"a barrier's change between two metals on one substrate": "an error of 0.44 eV, against a bar of 0.40 and 0.38 for predicting no change", "work of separation": "an error in a change of 1.04 J/m², against a bar of 0.45 and 0.54 for predicting no change"}}, "known_limit": "Against measurements of liquid metals on crystals with a gap, this method's works of separation did worse than predicting no change. They are those of ideal, clean faces, and can be many times the measured ones, above all on diamond, SiC and nitrides.", "warnings": ["Under this face, AlInAs₂'s ordered cell has planes with unlike shares of In and Al, where a random alloy's are alike. So its bare levels and the values belong to this ordering and ending, and needn't be the alloy's.", "AlInAs₂ is a small ordered cell, which stands for a crystal whose mixed atoms are usually disordered. Its gap and band edges may differ from a random one's by a few tenths of an eV.", "Nothing tests how far the two crystals would react in time, or whether this interface could be grown. Other faces, endings or oxygen contents can give very different values."], "substrate": {"formula": "AlInAs2", "space_group": "P-4m2", "lattice_lengths_A": [4.14, 4.14, 5.898], "face": "(100)", "cells_in_the_ending": 1, "outer_planes_before_relaxing": "AlAs, InAs at 2.1 Å", "on_the_relaxed_bare_face": "each element's outermost atom lies at a depth of 0.0 Å for As, 0.8 Å for Al and 2.2 Å for In", "hse06_gap_eV": 1.4, "r2scan_rvv10_gap_without_spin_orbit_coupling_eV": 1.22, "spin_orbit_coupling_included": true, "bare_ionisation_energy_eV": 5.44, "bare_electron_affinity_eV": 4.04}, "film": {"formula": "PtTe2", "space_group": "P-3m1", "lattice_lengths_A": [4.042, 4.042, 5.304], "face": "(0001)", "cells_in_the_ending": 1, "outer_planes_before_relaxing": "Te, Pt at 1.4 Å, Te at 2.7 Å", "on_the_relaxed_bare_face": "each element's outermost atom lies at a depth of 0.0 Å for Te and 1.3 Å for Pt", "note": "The lattice lengths are the unstrained crystal's, and the bare levels the strained film's.", "bare_work_function_eV": 4.51}, "fit": "10 cells of PtTe₂(0001) on 6 of AlInAs₂(100), with [1-100] along [011], in 146.5 Å² and 234 atoms; the film is strained by +3.0% and +0.5% in the plane and −2.4% along its normal", "values": {"electron_barrier_eV": 0.6, "hole_barrier_eV": 0.8, "work_of_separation_J_per_m2": 0.3, "shortest_distance_across_A": 2.73, "interface_dipole_eV": -0.13}, "standard_errors": {"electron_barrier_eV": 0.07, "hole_barrier_eV": 0.07, "interface_dipole_eV": 0.01, "shortest_distance_across_A": 0.09}, "definitions": {"electron_barrier_eV": "The substrate's conduction edge less the Fermi level.", "hole_barrier_eV": "The Fermi level less the substrate's valence edge.", "work_of_separation_J_per_m2": "The energy to part the interface into two relaxed slabs, with the film still strained.", "shortest_distance_across_A": "The shortest distance between an atom of the substrate and one of the film.", "interface_dipole_eV": "How far joining raises the film's levels against the substrate's, from where a common vacuum level puts them.", "standard_errors": "Rough allowances for tied endings, a field in a slab, charge in r²SCAN's bands or a semimetal's gap on the k-mesh. They aren't statistical, and leave out the method's own error."}, "search": ["the learned potential PET-MAD, with D3's dispersion, relaxed 32 placings of 2 pairs of endings, and has a work of separation of 0.32 J/m² for this one", "AlInAs₂ ends, before relaxing and in one cell of its face, in AlAs, InAs at 2.1 Å", "PtTe₂ ends, before relaxing and in one cell of its face, in Te, Pt at 1.4 Å, Te at 2.7 Å", "AlInAs₂'s indices are on its ordered cell's axes, and its (100) is the (110) face of its parent zincblende"], "other_endings": ["in the same DFT with AlInAs₂ ending in InAs, AlAs at 2.1 Å, which ranks 0.00 J/m² behind: electron barrier 0.73 eV, hole barrier 0.67 eV, dipole −0.15 eV and work of separation 0.30 J/m², with a bare ionisation energy of 5.33 eV for AlInAs₂ and Te–As nearest across (its joined cell's furthest atom, of In, moved 0.56 Å)", "another pair of endings ties with the first, in this ranking or in the potential's alone, so its values could have come first"], "bonding": "shortest distance across 2.73 Å (Te–As, the film's atom first); contacts within 1.17 times their covalent radii and 0.7 Å of both atoms' shortest: Te–As 1.4 per nm² at 2.73–2.89 Å, Te–Al 3.4 per nm² at 2.73–2.93 Å", "structure": {"cell_A": [[4.14, 5.898, 0.0], [-16.559, 11.796, 0.0], [0.0, 0.0, 51.84]], "symbols": "In As Al As In As Al As In As Al As In As Al As In As Al As In As Al As In As Al As In As Al As In As Al As In As Al As In As Al As In As Al As In As Al As In As Al As In As Al As In As Al As In As Al As In As Al As In As Al As In As Al As In As Al As In As Al As In As Al As In As Al As In As Al As In As Al As In As Al As In As Al As In As Al As In As Al As In As Al As In As Al As In As Al As In As Al As In As Al As In As Al As Te Pt Te Te Pt Te Te Pt Te Te Pt Te Te Pt Te Te Pt Te Te Pt Te Te Pt Te Te Pt Te Te Pt Te Te Pt Te Te Pt Te Te Pt Te Te Pt Te Te Pt Te Te Pt Te Te Pt Te Te Pt Te Te Pt Te Te Pt Te Te Pt Te Te Pt Te Te Pt Te Te Pt Te Te Pt Te Te Pt Te Te Pt Te Te Pt Te Te Pt Te Te Pt Te", "substrate_atoms": 144, "positions_from_the_learned_potential_A": [[-12.42, 11.36, 7.25], [-10.35, 15.87, 6.59], [-10.35, 14.74, 8.78], [-12.42, 13.4, 8.84], [-12.42, 11.78, 10.94], [-10.35, 16.06, 10.9], [-10.35, 14.75, 12.98], [-12.42, 13.4, 12.98], [-12.42, 11.8, 15.05], [-10.35, 16.09, 15.05], [-10.35, 14.75, 17.12], [-12.42, 13.4, 17.12], [-12.42, 11.8, 19.19], [-10.35, 16.09, 19.19], [-10.35, 14.75, 21.26], [-12.42, 13.4, 21.26], [-12.42, 11.8, 23.33], [-10.35, 16.09, 23.33], [-10.35, 14.75, 25.38], [-12.4, 13.4, 25.39], [-12.37, 11.83, 27.48], [-10.31, 16.14, 27.41], [-10.39, 14.77, 29.42], [-12.36, 13.34, 29.6], [-4.14, 11.36, 7.25], [-6.21, 9.97, 6.59], [-6.21, 8.85, 8.78], [-8.28, 7.5, 8.84], [-4.14, 11.78, 10.94], [-6.21, 10.16, 10.9], [-6.21, 8.85, 12.98], [-8.28, 7.5, 12.98], [-8.28, 5.9, 15.05], [-6.21, 10.2, 15.05], [-6.21, 8.85, 17.12], [-8.28, 7.5, 17.12], [-8.28, 5.9, 19.19], [-6.21, 10.2, 19.19], [-6.21, 8.85, 21.26], [-8.28, 7.5, 21.26], [-8.28, 5.9, 23.33], [-6.21, 10.2, 23.33], [-6.23, 8.84, 25.39], [-8.28, 7.47, 25.44], [-4.16, 11.78, 27.54], [-6.27, 10.24, 27.44], [-6.41, 9.0, 29.53], [-8.39, 7.46, 29.63], [-8.28, 11.36, 7.25], [-10.35, 9.97, 6.59], [-10.35, 8.85, 8.78], [-8.28, 13.4, 8.84], [-8.28, 11.78, 10.94], [-10.35, 10.16, 10.9], [-10.35, 8.85, 12.98], [-8.28, 13.4, 12.98], [-8.28, 11.8, 15.05], [-10.35, 10.2, 15.05], [-10.35, 8.85, 17.12], [-8.28, 13.4, 17.12], [-8.28, 11.8, 19.19], [-10.35, 10.2, 19.19], [-10.35, 8.85, 21.26], [-8.28, 13.4, 21.26], [-8.28, 11.8, 23.33], [-10.35, 10.2, 23.33], [-10.36, 8.81, 25.38], [-8.3, 13.38, 25.39], [-8.39, 11.78, 27.46], [-10.4, 10.1, 27.48], [-10.62, 8.51, 29.35], [-8.53, 13.16, 29.66], [-4.14, 5.46, 7.25], [-2.07, 9.97, 6.59], [-2.07, 8.85, 8.78], [-4.14, 7.5, 8.84], [-4.14, 5.88, 10.94], [-2.07, 10.16, 10.9], [-2.07, 8.85, 12.98], [-4.14, 7.5, 12.98], [-4.14, 5.9, 15.05], [-2.07, 10.2, 15.05], [-2.07, 8.85, 17.12], [-4.14, 7.5, 17.12], [-4.14, 5.9, 19.19], [-2.07, 10.2, 19.19], [-2.07, 8.85, 21.26], [-4.14, 7.5, 21.26], [-4.14, 5.9, 23.33], [-2.07, 10.2, 23.33], [-2.05, 8.89, 25.42], [-4.13, 7.53, 25.45], [-4.14, 6.01, 27.6], [-2.02, 10.25, 27.54], [-1.75, 8.78, 29.5], [-4.13, 7.85, 29.61], [-12.42, 17.25, 7.25], [2.07, 4.08, 6.59], [-14.49, 14.74, 8.78], [0.0, 1.6, 8.84], [-12.42, 17.68, 10.94], [2.07, 4.27, 10.9], [2.07, 2.95, 12.98], [0.0, 1.6, 12.98], [0.0, 0.0, 15.05], [2.07, 4.3, 15.05], [2.07, 2.95, 17.12], [0.0, 1.6, 17.12], [0.0, 0.0, 19.19], [2.07, 4.3, 19.19], [2.07, 2.95, 21.26], [0.0, 1.6, 21.26], [0.0, 0.0, 23.33], [2.07, 4.3, 23.33], [-14.49, 14.71, 25.37], [-0.03, 1.6, 25.41], [-12.41, 17.65, 27.45], [2.08, 4.26, 27.43], [-14.47, 14.51, 29.32], [0.03, 1.43, 29.61], [-0.0, 5.46, 7.25], [-2.07, 4.08, 6.59], [-2.07, 2.95, 8.78], [0.0, 7.5, 8.84], [0.0, 5.88, 10.94], [-2.07, 4.27, 10.9], [-2.07, 2.95, 12.98], [0.0, 7.5, 12.98], [-0.0, 5.9, 15.05], [-2.07, 4.3, 15.05], [-2.07, 2.95, 17.12], [0.0, 7.5, 17.12], [-0.0, 5.9, 19.19], [-2.07, 4.3, 19.19], [-2.07, 2.95, 21.26], [0.0, 7.5, 21.26], [-0.0, 5.9, 23.33], [-2.07, 4.3, 23.33], [-2.09, 2.96, 25.37], [-0.0, 7.52, 25.38], [0.05, 5.89, 27.41], [-2.08, 4.38, 27.41], [-2.01, 2.58, 29.0], [0.15, 7.24, 29.62], [-5.86, 5.57, 45.25], [-6.82, 7.74, 43.9], [-4.05, 11.68, 42.58], [-5.81, 5.61, 39.98], [-6.76, 7.77, 38.66], [-8.13, 5.81, 37.33], [-5.83, 5.68, 34.8], [-6.7, 7.87, 33.36], [-8.0, 5.93, 31.97], [-2.55, 3.21, 45.25], [-3.51, 5.38, 43.9], [-0.74, 9.32, 42.58], [-2.49, 3.25, 39.98], [-3.45, 5.41, 38.66], [-4.82, 3.45, 37.33], [-2.5, 3.2, 34.81], [-3.43, 5.38, 33.51], [-0.77, 9.36, 32.12], [-2.14, 7.34, 45.25], [-3.09, 9.51, 43.9], [-4.46, 7.55, 42.58], [-2.08, 7.37, 39.98], [-3.04, 9.54, 38.66], [-4.41, 7.58, 37.33], [-2.08, 7.3, 34.94], [-3.0, 9.59, 33.54], [-4.28, 7.58, 32.27], [-15.8, 12.64, 45.25], [-0.19, 3.02, 43.9], [2.57, 6.96, 42.58], [-15.74, 12.68, 39.98], [-0.14, 3.05, 38.66], [-1.51, 1.1, 37.33], [-15.68, 12.65, 34.72], [-0.14, 3.06, 33.49], [-1.55, 1.13, 32.18], [1.17, 4.98, 45.25], [0.22, 7.15, 43.9], [-1.15, 5.19, 42.58], [1.23, 5.02, 39.98], [0.28, 7.18, 38.66], [-1.1, 5.22, 37.33], [1.29, 5.02, 34.79], [0.25, 7.14, 33.52], [-1.11, 5.2, 32.16], [-12.49, 10.28, 45.25], [-13.44, 12.46, 43.9], [-10.67, 16.39, 42.58], [-12.43, 10.32, 39.98], [-13.39, 12.49, 38.66], [-14.76, 10.53, 37.33], [-12.45, 10.44, 34.78], [-13.32, 12.53, 33.36], [-10.56, 16.36, 31.84], [-12.07, 14.41, 45.25], [-13.03, 16.59, 43.9], [-14.4, 14.62, 42.58], [-12.02, 14.45, 39.98], [-12.97, 16.62, 38.66], [-14.34, 14.66, 37.33], [-11.94, 14.5, 34.71], [-12.93, 16.64, 33.36], [-14.37, 14.74, 32.11], [-9.18, 7.93, 45.25], [-10.13, 10.1, 43.9], [-7.36, 14.03, 42.58], [-9.12, 7.96, 39.98], [-10.07, 10.13, 38.66], [-11.45, 8.17, 37.33], [-9.01, 8.04, 34.76], [-10.0, 10.26, 33.62], [-11.25, 8.43, 32.16], [-8.76, 12.05, 45.25], [-9.72, 14.23, 43.9], [-11.09, 12.26, 42.58], [-8.7, 12.09, 39.98], [-9.66, 14.26, 38.66], [-11.03, 12.3, 37.33], [-8.55, 12.22, 34.7], [-9.59, 14.36, 33.38], [-10.93, 12.31, 32.16], [-5.45, 9.69, 45.25], [-6.4, 11.87, 43.9], [-7.78, 9.91, 42.58], [-5.39, 9.73, 39.98], [-6.35, 11.9, 38.66], [-7.72, 9.94, 37.33], [-5.37, 9.85, 34.73], [-6.2, 12.03, 33.31], [-7.4, 10.06, 31.85]], "relaxed_positions_A": [[-12.42, 11.36, 7.25], [-10.35, 15.87, 6.59], [-10.35, 14.74, 8.78], [-12.42, 13.4, 8.84], [-12.42, 11.78, 10.94], [-10.35, 16.06, 10.9], [-10.35, 14.75, 12.98], [-12.42, 13.4, 12.98], [-12.42, 11.8, 15.05], [-10.35, 16.09, 15.05], [-10.35, 14.75, 17.12], [-12.42, 13.4, 17.12], [-12.42, 11.8, 19.19], [-10.35, 16.09, 19.19], [-10.35, 14.75, 21.26], [-12.42, 13.4, 21.26], [-12.42, 11.8, 23.33], [-10.35, 16.09, 23.33], [-10.34, 14.75, 25.38], [-12.4, 13.39, 25.39], [-12.38, 11.85, 27.51], [-10.3, 16.14, 27.4], [-10.37, 14.75, 29.41], [-12.37, 13.36, 29.63], [-4.14, 11.36, 7.25], [-6.21, 9.97, 6.59], [-6.21, 8.85, 8.78], [-8.28, 7.5, 8.84], [-4.14, 11.78, 10.94], [-6.21, 10.16, 10.9], [-6.21, 8.85, 12.98], [-8.28, 7.5, 12.98], [-8.28, 5.9, 15.05], [-6.21, 10.2, 15.05], [-6.21, 8.85, 17.12], [-8.28, 7.5, 17.12], [-8.28, 5.9, 19.19], [-6.21, 10.2, 19.19], [-6.21, 8.85, 21.26], [-8.28, 7.5, 21.26], [-8.28, 5.9, 23.33], [-6.21, 10.2, 23.33], [-6.22, 8.85, 25.4], [-8.28, 7.47, 25.43], [-4.16, 11.81, 27.56], [-6.26, 10.25, 27.43], [-6.36, 8.99, 29.52], [-8.37, 7.5, 29.66], [-8.28, 11.36, 7.25], [-10.35, 9.97, 6.59], [-10.35, 8.85, 8.78], [-8.28, 13.4, 8.84], [-8.28, 11.78, 10.94], [-10.35, 10.16, 10.9], [-10.35, 8.85, 12.98], [-8.28, 13.4, 12.98], [-8.28, 11.8, 15.05], [-10.35, 10.2, 15.05], [-10.35, 8.85, 17.12], [-8.28, 13.4, 17.12], [-8.28, 11.8, 19.19], [-10.35, 10.2, 19.19], [-10.35, 8.85, 21.26], [-8.28, 13.4, 21.26], [-8.28, 11.8, 23.33], [-10.35, 10.2, 23.33], [-10.37, 8.81, 25.39], [-8.3, 13.37, 25.4], [-8.39, 11.77, 27.47], [-10.42, 10.12, 27.48], [-10.59, 8.52, 29.36], [-8.5, 13.15, 29.67], [-4.14, 5.46, 7.25], [-2.07, 9.97, 6.59], [-2.07, 8.85, 8.78], [-4.14, 7.5, 8.84], [-4.14, 5.88, 10.94], [-2.07, 10.16, 10.9], [-2.07, 8.85, 12.98], [-4.14, 7.5, 12.98], [-4.14, 5.9, 15.05], [-2.07, 10.2, 15.05], [-2.07, 8.85, 17.12], [-4.14, 7.5, 17.12], [-4.14, 5.9, 19.19], [-2.07, 10.2, 19.19], [-2.07, 8.85, 21.26], [-4.14, 7.5, 21.26], [-4.14, 5.9, 23.33], [-2.07, 10.2, 23.33], [-2.05, 8.88, 25.43], [-4.13, 7.52, 25.45], [-4.14, 5.97, 27.59], [-2.04, 10.25, 27.53], [-1.78, 8.78, 29.5], [-4.12, 7.79, 29.6], [-12.42, 17.25, 7.25], [2.07, 4.08, 6.59], [-14.49, 14.74, 8.78], [0.0, 1.6, 8.84], [-12.42, 17.68, 10.94], [2.07, 4.27, 10.9], [2.07, 2.95, 12.98], [0.0, 1.6, 12.98], [0.0, 0.0, 15.05], [2.07, 4.3, 15.05], [2.07, 2.95, 17.12], [0.0, 1.6, 17.12], [0.0, 0.0, 19.19], [2.07, 4.3, 19.19], [2.07, 2.95, 21.26], [0.0, 1.6, 21.26], [0.0, 0.0, 23.33], [2.07, 4.3, 23.33], [-14.48, 14.72, 25.38], [-0.01, 1.6, 25.4], [-12.39, 17.67, 27.47], [2.1, 4.28, 27.42], [-14.47, 14.54, 29.32], [0.06, 1.43, 29.64], [-0.0, 5.46, 7.25], [-2.07, 4.08, 6.59], [-2.07, 2.95, 8.78], [0.0, 7.5, 8.84], [0.0, 5.88, 10.94], [-2.07, 4.27, 10.9], [-2.07, 2.95, 12.98], [0.0, 7.5, 12.98], [0.0, 5.9, 15.05], [-2.07, 4.3, 15.05], [-2.07, 2.95, 17.12], [0.0, 7.5, 17.12], [0.0, 5.9, 19.19], [-2.07, 4.3, 19.19], [-2.07, 2.95, 21.26], [0.0, 7.5, 21.26], [0.0, 5.9, 23.33], [-2.07, 4.3, 23.33], [-2.08, 2.96, 25.37], [-0.0, 7.52, 25.38], [0.07, 5.9, 27.43], [-2.06, 4.38, 27.41], [-1.99, 2.58, 29.02], [0.14, 7.27, 29.62], [-5.85, 5.56, 45.25], [-6.8, 7.73, 43.91], [-4.04, 11.67, 42.58], [-5.79, 5.6, 39.99], [-6.75, 7.77, 38.66], [-8.12, 5.81, 37.34], [-5.81, 5.66, 34.83], [-6.66, 7.86, 33.41], [-7.96, 5.9, 32.03], [-2.54, 3.2, 45.25], [-3.49, 5.37, 43.91], [-0.72, 9.31, 42.58], [-2.48, 3.24, 39.99], [-3.44, 5.41, 38.66], [-4.81, 3.45, 37.34], [-2.52, 3.17, 34.85], [-3.41, 5.39, 33.57], [-0.76, 9.35, 32.14], [-2.13, 7.33, 45.25], [-3.08, 9.5, 43.91], [-4.45, 7.54, 42.58], [-2.07, 7.37, 39.99], [-3.02, 9.54, 38.66], [-4.4, 7.58, 37.34], [-2.07, 7.33, 34.98], [-2.97, 9.58, 33.59], [-4.25, 7.57, 32.31], [-15.79, 12.64, 45.25], [-0.18, 3.01, 43.91], [2.59, 6.95, 42.58], [-15.73, 12.68, 39.99], [-0.13, 3.05, 38.66], [-1.5, 1.09, 37.34], [-15.7, 12.61, 34.73], [-0.17, 3.03, 33.52], [-1.58, 1.09, 32.22], [1.19, 4.97, 45.25], [0.23, 7.14, 43.91], [-1.14, 5.18, 42.58], [1.24, 5.01, 39.99], [0.29, 7.18, 38.66], [-1.08, 5.22, 37.34], [1.25, 4.97, 34.84], [0.24, 7.11, 33.57], [-1.12, 5.18, 32.19], [-12.47, 10.28, 45.25], [-13.43, 12.45, 43.91], [-10.66, 16.39, 42.58], [-12.42, 10.32, 39.99], [-13.37, 12.48, 38.66], [-14.75, 10.53, 37.34], [-12.51, 10.37, 34.8], [-13.35, 12.5, 33.38], [-10.56, 16.35, 31.86], [-12.06, 14.41, 45.25], [-13.01, 16.58, 43.91], [-14.39, 14.62, 42.58], [-12.0, 14.45, 39.99], [-12.96, 16.61, 38.66], [-14.33, 14.65, 37.34], [-11.96, 14.45, 34.71], [-12.95, 16.6, 33.41], [-14.4, 14.75, 32.12], [-9.16, 7.92, 45.25], [-10.12, 10.09, 43.91], [-7.35, 14.03, 42.58], [-9.1, 7.96, 39.99], [-10.06, 10.13, 38.66], [-11.43, 8.17, 37.34], [-9.01, 8.04, 34.77], [-10.07, 10.24, 33.66], [-11.27, 8.4, 32.2], [-8.75, 12.05, 45.25], [-9.7, 14.22, 43.91], [-11.07, 12.26, 42.58], [-8.69, 12.09, 39.99], [-9.65, 14.25, 38.66], [-11.02, 12.29, 37.34], [-8.56, 12.17, 34.71], [-9.62, 14.3, 33.4], [-10.96, 12.27, 32.17], [-5.44, 9.69, 45.25], [-6.39, 11.86, 43.91], [-7.76, 9.9, 42.58], [-5.38, 9.73, 39.99], [-6.33, 11.89, 38.66], [-7.71, 9.94, 37.34], [-5.35, 9.84, 34.75], [-6.17, 12.01, 33.34], [-7.33, 10.05, 31.84]], "largest_force_eV_per_A": 0.026}, "run_times": ["structure search with the learned potential PET-MAD and D3 (234 atoms): 427 s on 16 vCPUs (AMD EPYC).", "r²SCAN+rVV10 potentials and edges of a bulk crystal in our DFT code (4 atoms): 4 s on 16 vCPUs (AMD EPYC).", "HSE06 band edges of a bulk crystal in our DFT code (4 atoms): 7 s on 16 vCPUs (AMD EPYC).", "r²SCAN+rVV10 relaxation of a slab in our DFT code, 5 runs (90 to 234 atoms): 151 to 2,481 s each on 16 vCPUs (Intel Xeon).", "r²SCAN+rVV10 single point of a slab in our DFT code, 2 runs (234 atoms): 555 to 761 s each on 60 vCPUs (AMD EPYC, Intel Xeon).", "r²SCAN+rVV10 single point of a slab in our DFT code, 3 runs (90 to 144 atoms): 272 to 435 s each on 16 vCPUs (AMD EPYC, Intel Xeon)."]}